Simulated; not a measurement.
{"material": "Pm-3m NiAl(111) on C2/c SrAl₄O₇(100)", "family": "metals on semiconductors and insulators", "design": {"substrate": "SrAl4O7", "film": "NiAl", "fit": 1}, "method": "One abrupt interface between two stoichiometric slabs in vacuum, at 0 K, with the film strained to the substrate. Indices are on the axes of each space group's standard setting. Each crystal was relaxed beforehand in r²SCAN+rVV10 in VASP. The learned potential PET-MAD ranked its faces and endings, and with D3 chose the arrangement, and but for magnetic metals and some other magnets set the film's thinning and inner displacements and each slab's far face, which DFT holds as they are. r²SCAN+rVV10 in our DFT code (PAW, 480 eV, dipole correction) relaxed up to 6 Å on each side of the interface, and the same atoms of each slab alone, for up to three pairs of endings. The values are those of the pair with the highest work of separation less the cost of its two cuts, which is the potential's less what the bare slabs gain in DFT. Band edges are those of the unstrained bulk crystals in HSE06, plus any spin–orbit shift from r²SCAN in VASP, lined up by the atoms' potentials in each slab's middle, and followed to the interface along any field there.", "check_against_measurements": {"summary": "The barriers were compared with published measurements on 249 pairs, whatever face was measured and with a pair's two barriers related by its measured gap, and were 0.45 eV off for electrons and 0.53 for holes (root mean square), with the largest misses on wide gaps. Their differences between two substrates under one metal beat predicting none, though for electrons only narrowly without the gaps of over 5 eV, but those between two metals on one substrate didn't: they were 0.44 eV off against 0.38, though 70% of those measured at 0.2 eV or more had the right sign. The works were compared with those of 62 pairs, mostly from liquid drops on ceramics or glass and then raised by 28% (the median by which the solid metals' calculated surface energies exceed their liquids' measured surface tensions), and were 0.76 J/m² too high on average, most of all on nitrides, SiC and diamond, and their differences were worse than predicting none (1.04 against 0.54 J/m²). The dipole is unchecked. Where two metals' barriers were calculated to differ by 0.65 eV or more, the measured difference was typically a third of that, so a ranking of metals is the calculation's, and may not hold in real contacts. The 25 electron barriers that were calculated at 0.6 eV or less, with 1.5 eV or more for holes, were 0.5 eV too low on average. About a fifth of the library was added after this comparison: most of its magnets, ordered alloys and semimetals, every crystal of over 24 atoms, and those with Pr, Nd or a noble gas. Eleven electron barriers with those metals, seven of them Cr's, were then 0.77 eV off, or 0.43 without Cr on BN, which was 2.2 eV too low. Three more were stopped unfinished.", "properties": {"electron barrier": {"bar": "missed, with an error in a change of substrate of 0.63 eV, against a bar of 0.40 and 1.31 for predicting no change", "least_change_taken_as_resolved": "0.65 eV"}, "hole barrier": {"bar": "missed, with an error in a change of substrate of 0.80 eV, against a bar of 0.40 and 1.71 for predicting no change", "least_change_taken_as_resolved": "0.8 eV"}}, "failed": {"a barrier's change between two metals on one substrate": "an error of 0.44 eV, against a bar of 0.40 and 0.38 for predicting no change", "work of separation": "an error in a change of 1.04 J/m², against a bar of 0.45 and 0.54 for predicting no change"}}, "known_limit": "Against measurements of liquid metals on crystals with a gap, this method's works of separation did worse than predicting no change. They are those of ideal, clean faces, and can be many times the measured ones, above all on diamond, SiC and nitrides.", "warnings": ["Nothing tests how far the two crystals would react in time, or whether this interface could be grown. Other faces, endings or oxygen contents can give very different values."], "caution": "Some of these results are doubtful; see the notes after them.", "substrate": {"formula": "SrAl4O7", "space_group": "C2/c", "lattice_lengths_A": [13.008, 9.011, 5.534], "face": "(100)", "cells_in_the_ending": 1, "outer_planes_before_relaxing": "SrO, Al₂O₄ at 1.5 Å, Al₂O₂ at 2.2 Å (the cut goes through a plane of Sr₂O₂, and leaves it partly filled, with SrO)", "on_the_relaxed_bare_face": "each element's outermost atom lies at a depth of 0.0 Å for O, 0.3 Å for Sr and 1.1 Å for Al", "hse06_gap_eV": 5.59, "r2scan_rvv10_gap_without_spin_orbit_coupling_eV": 4.42, "spin_orbit_coupling_included": true, "bare_ionisation_energy_eV": 6.32, "bare_electron_affinity_eV": 0.73}, "film": {"formula": "NiAl", "space_group": "Pm-3m", "lattice_lengths_A": [2.857, 2.857, 2.857], "face": "(111)", "cells_in_the_ending": 1, "outer_planes_before_relaxing": "Al, Ni at 0.8 Å, Al at 1.6 Å, Ni at 2.5 Å", "on_the_relaxed_bare_face": "each element's outermost atom lies at a depth of 0.0 Å for Al and 0.8 Å for Ni", "note": "The lattice lengths are the unstrained crystal's, and the bare levels the strained film's.", "bare_work_function_eV": 4.35}, "fit": "7 cells of NiAl(111) on 2 of SrAl₄O₇(100), with [12-3] along [01-1], in 99.7 Å² and 242 atoms; the film is strained by +3.5% and −2.7% in the plane and +0.1% along its normal", "values": {"electron_barrier_eV": 1.37, "hole_barrier_eV": 4.22, "work_of_separation_J_per_m2": 0.93, "shortest_distance_across_A": 1.78, "interface_dipole_eV": 2.25}, "standard_errors": {"work_of_separation_J_per_m2": 0.01, "electron_barrier_eV": 0.11, "hole_barrier_eV": 0.11, "interface_dipole_eV": 0.06, "shortest_distance_across_A": 0.03}, "definitions": {"electron_barrier_eV": "The substrate's conduction edge less the Fermi level.", "hole_barrier_eV": "The Fermi level less the substrate's valence edge.", "work_of_separation_J_per_m2": "The energy to part the interface into two relaxed slabs, with the film still strained.", "shortest_distance_across_A": "The shortest distance between an atom of the substrate and one of the film.", "interface_dipole_eV": "How far joining raises the film's levels against the substrate's, from where a common vacuum level puts them.", "standard_errors": "Rough allowances for tied endings, a field in a slab, charge in r²SCAN's bands or a semimetal's gap on the k-mesh. They aren't statistical, and leave out the method's own error."}, "search": ["the learned potential PET-MAD, with D3's dispersion, relaxed 64 placings of 2 pairs of endings, and has a work of separation of 1.07 J/m² for this one", "SrAl₄O₇ ends, before relaxing and in one cell of its face, in SrO, Al₂O₄ at 1.5 Å, Al₂O₂ at 2.2 Å (the cut goes through a plane of Sr₂O₂, and leaves it partly filled, with SrO)", "NiAl ends, before relaxing and in one cell of its face, in Al, Ni at 0.8 Å, Al at 1.6 Å, Ni at 2.5 Å"], "other_endings": ["in the same DFT with NiAl ending in Ni, Al at 0.8 Å, Ni at 1.6 Å, Al at 2.5 Å, which ranks 0.01 J/m² behind: electron barrier 1.60 eV, hole barrier 4.00 eV, dipole +2.14 eV and work of separation 0.92 J/m², with a bare work function of 4.46 eV for NiAl and Al–O nearest across (its joined cell's furthest atom, of Sr, moved 1.40 Å; less sure, for a rearranged joined cell)", "another pair of endings ties with the first, in this ranking or in the potential's alone, so its values could have come first"], "bonding": "shortest distance across 1.78 Å (Al–O, the film's atom first); contacts within 1.17 times their covalent radii and 0.7 Å of both atoms' shortest: Al–O 4.0 per nm² at 1.78–2.12 Å, Al–Sr 2.0 per nm² at 2.92–3.48 Å, Ni–Sr 2.0 per nm² at 3.24–3.27 Å", "structure": {"cell_A": [[5.534, 9.011, 0.0], [-5.534, 9.011, 0.0], [0.0, 0.0, 43.2]], "symbols": "Sr O O O Al Al O O Al Al O O O O Al Al O O Al Al O O Sr Sr O O O O Al Al O O Al Al O O O O Al Al O O Al Al O O Sr Sr O O O O Al Al O O Al Al O O O O Al Al O O Al Al O O Sr O Sr O O O Al Al O O Al Al O O O O Al Al O O Al Al O O Sr Sr O O O O Al Al O O Al Al O O O O Al Al O O Al Al O O Sr Sr O O O O Al Al O O Al Al O O O O Al Al O O Al Al O O Sr O Ni Al Ni Al Ni Al Ni Al Ni Al Ni Al Ni Al Ni Al Ni Al Ni Al Ni Al Ni Al Ni Al Ni Al Ni Al Ni Al Ni Al Ni Al Ni Al Ni Al Ni Al Ni Al Ni Al Ni Al Ni Al Ni Al Ni Al Ni Al Ni Al Ni Al Ni Al Ni Al Ni Al Ni Al Ni Al Ni Al Ni Al Ni Al Ni Al Ni Al Ni Al Ni Al Ni Al Ni Al Ni Al Ni Al Ni Al Ni Al Ni Al", "substrate_atoms": 144, "positions_from_the_learned_potential_A": [[-1.15, 15.61, 6.96], [3.36, 8.81, 6.67], [0.37, 4.99, 7.79], [-2.26, 13.52, 7.63], [2.05, 8.6, 7.93], [-1.14, 9.76, 7.77], [2.35, 6.95, 8.28], [-0.38, 11.25, 7.64], [1.94, 5.26, 8.42], [-0.8, 12.78, 8.25], [0.23, 8.62, 8.39], [-2.58, 9.83, 8.85], [1.82, 4.8, 10.13], [-0.95, 12.92, 10.09], [0.21, 8.2, 10.27], [-2.55, 9.8, 10.58], [-0.32, 15.62, 10.75], [-2.99, 11.29, 11.29], [0.23, 4.98, 10.94], [-2.49, 12.91, 11.02], [1.74, 8.63, 10.99], [-0.96, 9.26, 11.02], [0.55, 1.71, 12.51], [3.32, 7.3, 12.51], [0.55, 4.28, 12.51], [-2.22, 13.75, 12.51], [-3.43, 9.36, 14.0], [4.87, 8.66, 14.0], [-1.86, 12.98, 14.03], [0.91, 5.04, 14.03], [-1.32, 11.35, 14.08], [1.45, 6.68, 14.08], [-1.86, 9.8, 14.62], [0.91, 8.23, 14.62], [2.08, 4.0, 14.89], [-0.68, 14.02, 14.89], [-1.95, 9.52, 16.38], [0.81, 8.51, 16.38], [1.99, 3.72, 16.66], [-0.78, 14.3, 16.66], [-4.08, 11.18, 17.2], [-1.32, 15.85, 17.2], [-3.54, 9.55, 17.24], [4.76, 8.47, 17.24], [-1.97, 13.17, 17.28], [0.8, 4.86, 17.28], [2.35, 6.22, 18.76], [-0.42, 11.8, 18.76], [2.35, 8.78, 18.76], [-0.42, 9.24, 18.76], [-1.57, 13.86, 20.22], [1.11, 4.32, 20.23], [-0.08, 17.52, 20.31], [-2.91, 9.62, 20.24], [0.47, 6.99, 20.63], [-2.42, 11.23, 19.99], [-0.03, 14.24, 20.93], [-2.86, 12.74, 20.64], [3.82, 8.58, 21.02], [-4.43, 9.58, 21.21], [-0.09, 13.6, 22.73], [-2.84, 12.71, 22.38], [3.74, 8.23, 22.73], [-4.64, 9.87, 23.0], [3.61, 6.51, 23.01], [0.42, 2.37, 23.58], [-1.8, 13.83, 23.3], [1.21, 3.82, 23.4], [5.19, 8.77, 23.4], [-3.21, 9.16, 23.86], [1.3, 6.92, 23.97], [2.41, 4.58, 24.54], [-1.15, 6.59, 6.96], [-2.18, 8.81, 6.67], [0.37, 14.0, 7.79], [-2.26, 4.5, 7.63], [-3.49, 8.6, 7.93], [4.4, 9.76, 7.77], [-3.18, 6.95, 8.28], [-0.38, 2.24, 7.64], [1.94, 14.27, 8.42], [-0.8, 3.77, 8.25], [0.23, 17.63, 8.39], [2.95, 9.83, 8.85], [1.82, 13.81, 10.13], [-0.95, 3.91, 10.09], [0.21, 17.21, 10.27], [2.98, 9.8, 10.58], [-0.32, 6.61, 10.75], [2.55, 11.29, 11.29], [0.23, 13.99, 10.94], [3.04, 12.91, 11.02], [-3.79, 8.63, 10.99], [4.57, 9.26, 11.02], [0.55, 10.73, 12.51], [-2.22, 7.3, 12.51], [0.55, 13.29, 12.51], [-2.22, 4.73, 12.51], [2.1, 9.36, 14.0], [-0.67, 8.66, 14.0], [-1.86, 3.97, 14.03], [0.91, 14.05, 14.03], [-1.32, 2.34, 14.08], [-4.09, 6.68, 14.08], [3.67, 9.8, 14.62], [-4.63, 8.23, 14.62], [2.08, 13.01, 14.89], [-0.68, 5.01, 14.89], [3.58, 9.52, 16.38], [-4.72, 8.51, 16.38], [1.99, 12.73, 16.66], [-0.78, 5.29, 16.66], [1.45, 11.18, 17.2], [-1.32, 6.84, 17.2], [1.99, 9.55, 17.24], [-0.78, 8.47, 17.24], [-1.97, 4.16, 17.28], [0.8, 13.87, 17.28], [-3.18, 6.22, 18.76], [-0.42, 2.79, 18.76], [-3.18, 8.78, 18.76], [5.12, 9.24, 18.76], [-1.6, 4.95, 20.32], [1.21, 13.21, 20.29], [-0.14, 8.59, 20.36], [2.63, 9.64, 20.24], [0.48, 15.89, 20.69], [3.26, 11.23, 20.25], [-0.07, 5.38, 21.01], [2.8, 12.76, 20.88], [-1.73, 8.75, 21.24], [1.03, 9.76, 21.14], [-0.01, 5.01, 22.83], [2.8, 12.82, 22.66], [-1.86, 8.3, 22.99], [0.95, 9.76, 22.95], [-2.24, 6.63, 23.15], [0.74, 11.14, 24.04], [-1.81, 5.04, 23.79], [1.26, 12.72, 23.55], [-0.27, 8.67, 23.46], [2.39, 8.97, 23.42], [0.91, 15.89, 23.7], [1.93, 13.9, 24.65], [1.75, 6.39, 36.53], [-0.58, 6.8, 36.02], [1.02, 8.51, 35.18], [1.86, 6.33, 34.27], [-0.48, 6.75, 33.48], [1.13, 8.45, 32.69], [1.96, 6.29, 31.84], [-0.38, 6.7, 31.05], [1.23, 8.41, 30.19], [2.07, 6.25, 29.42], [-0.24, 6.65, 28.65], [1.33, 8.42, 27.56], [2.11, 6.27, 27.07], [-0.41, 6.57, 26.33], [-0.62, 12.83, 36.53], [2.58, 4.22, 36.02], [-1.35, 14.94, 35.18], [-0.51, 12.77, 34.27], [-2.85, 13.19, 33.48], [-1.24, 14.89, 32.69], [-0.41, 12.72, 31.84], [-2.74, 13.13, 31.04], [-1.13, 14.84, 30.22], [-0.31, 12.67, 29.42], [-2.62, 13.09, 28.58], [-1.06, 14.82, 27.67], [-0.3, 12.64, 27.04], [-2.62, 13.03, 26.18], [0.96, 2.53, 36.53], [-1.37, 2.93, 36.02], [0.23, 4.64, 35.18], [1.07, 2.47, 34.27], [-1.27, 2.89, 33.48], [0.34, 4.59, 32.69], [1.17, 2.42, 31.84], [-1.16, 2.83, 31.03], [0.46, 4.53, 30.22], [1.28, 2.36, 29.4], [-1.03, 2.77, 28.56], [0.57, 4.47, 27.71], [1.38, 2.29, 27.03], [-0.89, 2.69, 26.05], [-1.42, 8.97, 36.53], [-3.74, 9.37, 36.02], [-2.14, 11.08, 35.18], [-1.3, 8.91, 34.27], [-3.64, 9.32, 33.48], [-2.03, 11.03, 32.69], [-1.2, 8.86, 31.84], [-3.54, 9.26, 31.02], [-1.93, 10.96, 30.19], [-1.11, 8.81, 29.37], [-3.42, 9.2, 28.53], [-1.84, 10.91, 27.62], [-1.0, 8.8, 26.95], [-3.26, 9.24, 25.89], [0.17, 16.69, 36.53], [3.37, 8.08, 36.02], [4.97, 9.79, 35.18], [0.28, 16.63, 34.27], [3.47, 8.04, 33.48], [5.08, 9.74, 32.69], [0.38, 16.58, 31.84], [3.57, 7.99, 31.04], [-0.35, 0.67, 30.21], [0.49, 16.53, 29.38], [3.71, 7.94, 28.61], [-0.22, 0.62, 27.64], [0.61, 16.49, 26.94], [3.79, 7.95, 26.2], [-2.21, 5.11, 36.53], [1.0, 14.52, 36.02], [-2.93, 7.22, 35.18], [-2.09, 5.05, 34.27], [1.1, 14.47, 33.48], [-2.82, 7.16, 32.69], [-1.99, 5.0, 31.84], [1.21, 14.43, 31.04], [-2.71, 7.1, 30.18], [-1.86, 4.93, 29.37], [1.35, 14.36, 28.61], [-2.63, 7.07, 27.65], [-1.76, 4.79, 26.96], [1.29, 14.24, 26.27], [2.54, 10.26, 36.53], [0.21, 10.66, 36.02], [1.81, 12.37, 35.18], [2.65, 10.2, 34.27], [0.31, 10.61, 33.48], [1.92, 12.31, 32.69], [2.75, 10.15, 31.84], [0.41, 10.56, 31.02], [2.03, 12.26, 30.22], [2.85, 10.1, 29.38], [0.51, 10.5, 28.53], [2.11, 12.18, 27.72], [2.96, 10.1, 26.98], [0.54, 10.68, 25.93]], "relaxed_positions_A": [[-1.15, 15.61, 6.96], [3.36, 8.81, 6.67], [0.37, 4.99, 7.79], [-2.26, 13.52, 7.63], [2.05, 8.6, 7.93], [-1.14, 9.76, 7.77], [2.35, 6.95, 8.28], [-0.38, 11.25, 7.64], [1.94, 5.26, 8.42], [-0.8, 12.78, 8.25], [0.23, 8.62, 8.39], [-2.58, 9.83, 8.85], [1.82, 4.8, 10.13], [-0.95, 12.92, 10.09], [0.21, 8.2, 10.27], [-2.55, 9.8, 10.58], [-0.32, 15.62, 10.75], [-2.99, 11.29, 11.29], [0.23, 4.98, 10.94], [-2.49, 12.91, 11.02], [1.74, 8.63, 10.99], [-0.96, 9.26, 11.02], [0.55, 1.71, 12.51], [3.32, 7.3, 12.51], [0.55, 4.28, 12.51], [-2.22, 13.75, 12.51], [-3.43, 9.36, 14.0], [4.87, 8.66, 14.0], [-1.86, 12.98, 14.03], [0.91, 5.04, 14.03], [-1.32, 11.35, 14.08], [1.45, 6.68, 14.08], [-1.86, 9.8, 14.62], [0.91, 8.23, 14.62], [2.08, 4.0, 14.89], [-0.68, 14.02, 14.89], [-1.95, 9.52, 16.38], [0.81, 8.51, 16.38], [1.99, 3.72, 16.66], [-0.78, 14.3, 16.66], [-4.08, 11.18, 17.2], [-1.32, 15.85, 17.2], [-3.54, 9.55, 17.24], [4.76, 8.47, 17.24], [-1.97, 13.17, 17.28], [0.8, 4.86, 17.28], [2.35, 6.22, 18.76], [-0.42, 11.8, 18.76], [2.35, 8.78, 18.76], [-0.42, 9.24, 18.76], [-1.56, 13.84, 20.18], [1.13, 4.32, 20.18], [-0.09, 17.52, 20.32], [-2.91, 9.61, 20.25], [0.48, 6.97, 20.54], [-2.42, 11.21, 19.96], [-0.03, 14.23, 20.92], [-2.85, 12.73, 20.62], [3.8, 8.55, 21.0], [-4.44, 9.6, 21.19], [-0.09, 13.56, 22.69], [-2.83, 12.68, 22.35], [3.74, 8.18, 22.71], [-4.63, 9.86, 23.0], [3.64, 6.46, 22.98], [0.41, 2.35, 23.58], [-1.79, 13.77, 23.3], [1.23, 3.79, 23.38], [5.21, 8.74, 23.32], [-3.2, 9.11, 23.83], [1.34, 6.86, 24.01], [2.43, 4.54, 24.52], [-1.15, 6.59, 6.96], [-2.18, 8.81, 6.67], [0.37, 14.0, 7.79], [-2.26, 4.5, 7.63], [-3.49, 8.6, 7.93], [4.4, 9.76, 7.77], [-3.18, 6.95, 8.28], [-0.38, 2.24, 7.64], [1.94, 14.27, 8.42], [-0.8, 3.77, 8.25], [0.23, 17.63, 8.39], [2.95, 9.83, 8.85], [1.82, 13.81, 10.13], [-0.95, 3.91, 10.09], [0.21, 17.21, 10.27], [2.98, 9.8, 10.58], [-0.32, 6.61, 10.75], [2.55, 11.29, 11.29], [0.23, 13.99, 10.94], [3.04, 12.91, 11.02], [-3.79, 8.63, 10.99], [4.57, 9.26, 11.02], [0.55, 10.73, 12.51], [-2.22, 7.3, 12.51], [0.55, 13.29, 12.51], [-2.22, 4.73, 12.51], [2.1, 9.36, 14.0], [-0.67, 8.66, 14.0], [-1.86, 3.97, 14.03], [0.91, 14.05, 14.03], [-1.32, 2.34, 14.08], [-4.09, 6.68, 14.08], [3.67, 9.8, 14.62], [-4.63, 8.23, 14.62], [2.08, 13.01, 14.89], [-0.68, 5.01, 14.89], [3.58, 9.52, 16.38], [-4.72, 8.51, 16.38], [1.99, 12.73, 16.66], [-0.78, 5.29, 16.66], [1.45, 11.18, 17.2], [-1.32, 6.84, 17.2], [1.99, 9.55, 17.24], [-0.78, 8.47, 17.24], [-1.97, 4.16, 17.28], [0.8, 13.87, 17.28], [-3.18, 6.22, 18.76], [-0.42, 2.79, 18.76], [-3.18, 8.78, 18.76], [5.12, 9.24, 18.76], [-1.58, 4.91, 20.3], [1.22, 13.22, 20.26], [-0.15, 8.57, 20.37], [2.62, 9.63, 20.25], [0.48, 15.88, 20.64], [3.25, 11.23, 20.23], [-0.05, 5.37, 21.0], [2.8, 12.76, 20.9], [-1.75, 8.7, 21.22], [1.02, 9.75, 21.14], [0.06, 5.0, 22.79], [2.77, 12.8, 22.68], [-1.86, 8.23, 22.98], [0.95, 9.71, 22.96], [-2.26, 6.56, 23.16], [0.72, 11.09, 24.05], [-1.9, 5.0, 23.91], [1.23, 12.68, 23.57], [-0.25, 8.57, 23.39], [2.39, 8.91, 23.39], [0.9, 15.88, 23.75], [1.85, 13.87, 24.67], [1.75, 6.41, 36.55], [-0.58, 6.81, 36.04], [1.02, 8.53, 35.2], [1.87, 6.35, 34.29], [-0.48, 6.77, 33.5], [1.13, 8.47, 32.71], [1.96, 6.3, 31.86], [-0.39, 6.72, 31.07], [1.21, 8.44, 30.17], [2.05, 6.27, 29.45], [-0.27, 6.68, 28.68], [1.32, 8.46, 27.59], [2.1, 6.31, 27.11], [-0.39, 6.66, 26.36], [-0.62, 12.85, 36.55], [2.59, 4.24, 36.04], [-1.35, 14.96, 35.2], [-0.51, 12.79, 34.29], [-2.85, 13.2, 33.5], [-1.24, 14.91, 32.71], [-0.41, 12.74, 31.86], [-2.76, 13.15, 31.06], [-1.15, 14.86, 30.21], [-0.34, 12.69, 29.43], [-2.65, 13.11, 28.6], [-1.07, 14.85, 27.67], [-0.31, 12.68, 27.06], [-2.65, 13.11, 26.21], [0.96, 2.55, 36.55], [-1.37, 2.95, 36.04], [0.23, 4.66, 35.2], [1.07, 2.49, 34.29], [-1.27, 2.91, 33.5], [0.34, 4.61, 32.71], [1.17, 2.44, 31.86], [-1.17, 2.86, 31.03], [0.43, 4.55, 30.19], [1.26, 2.38, 29.42], [-1.04, 2.8, 28.53], [0.57, 4.5, 27.69], [1.37, 2.31, 27.05], [-0.87, 2.66, 26.02], [-1.41, 8.99, 36.55], [-3.74, 9.39, 36.04], [-2.14, 11.1, 35.2], [-1.3, 8.93, 34.29], [-3.64, 9.34, 33.5], [-2.03, 11.04, 32.71], [-1.2, 8.88, 31.86], [-3.54, 9.28, 31.03], [-1.96, 10.98, 30.18], [-1.12, 8.84, 29.39], [-3.43, 9.23, 28.53], [-1.85, 10.95, 27.62], [-1.01, 8.84, 26.98], [-3.28, 9.24, 25.94], [0.17, 16.71, 36.55], [3.38, 8.1, 36.04], [4.98, 9.81, 35.2], [0.28, 16.65, 34.29], [3.48, 8.06, 33.5], [5.09, 9.76, 32.71], [0.38, 16.6, 31.86], [3.56, 8.01, 31.07], [-0.38, 0.69, 30.19], [0.48, 16.57, 29.39], [3.67, 7.98, 28.64], [-0.22, 0.63, 27.66], [0.61, 16.51, 26.95], [3.76, 7.99, 26.24], [-2.2, 5.12, 36.55], [1.01, 14.54, 36.04], [-2.93, 7.24, 35.2], [-2.09, 5.07, 34.29], [1.1, 14.49, 33.5], [-2.82, 7.18, 32.71], [-1.99, 5.02, 31.86], [1.2, 14.45, 31.07], [-2.73, 7.1, 30.15], [-1.9, 4.95, 29.33], [1.26, 14.39, 28.65], [-2.64, 7.07, 27.65], [-1.68, 4.78, 26.79], [1.31, 14.27, 26.32], [2.54, 10.27, 36.55], [0.22, 10.68, 36.04], [1.81, 12.39, 35.2], [2.66, 10.21, 34.29], [0.31, 10.63, 33.5], [1.93, 12.33, 32.71], [2.76, 10.17, 31.86], [0.4, 10.58, 31.04], [2.0, 12.29, 30.21], [2.83, 10.14, 29.39], [0.49, 10.54, 28.53], [2.12, 12.22, 27.73], [2.97, 10.14, 26.99], [0.53, 10.67, 25.98]], "largest_force_eV_per_A": 0.042}, "notes_on_the_results": {"warnings": ["SrAl₄O₇'s bare levels, and so the dipole, are those of its partly filled plane, and may be far from a real surface's. So may the line-up, where the crystals hardly bond.", "The joined cell has rearranged, moving an atom of Sr in SrAl₄O₇ by 1.4 Å, and another search could end elsewhere."]}, "run_times": ["structure search with the learned potential PET-MAD and D3 (242 atoms): 793 s on 16 vCPUs (AMD EPYC).", "r²SCAN+rVV10 potentials and edges of a bulk crystal in our DFT code (24 atoms): 6 s on 16 vCPUs (AMD EPYC).", "HSE06 band edges of a bulk crystal in our DFT code (24 atoms): 15 s on 16 vCPUs (AMD EPYC).", "r²SCAN+rVV10 relaxation of a slab in our DFT code, 5 runs (98 to 242 atoms): 63 to 508 s each on 16 vCPUs (AMD EPYC).", "r²SCAN+rVV10 single point of a slab in our DFT code, 2 runs (242 atoms): 276 to 336 s each on 60 vCPUs (Intel Xeon).", "r²SCAN+rVV10 single point of a slab in our DFT code, 3 runs (98 to 144 atoms): 135 to 148 s each on 16 vCPUs (AMD EPYC)."]}